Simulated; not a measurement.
{"formula": "K3LaSb2O6", "space_group": "P-3m1", "property": "effective masses", "method": {"name": "r²SCAN without spin–orbit coupling or phonons, as the bare bands' conductivity masses, averaged over each edge's carriers at 300 K", "program": "The DFT code and BoltzTraP2 26.3.1", "known_error": "In our tests against HSE06 with spin–orbit coupling, r²SCAN's mean masses were 8% off for the electrons of 12 semiconductors and 13% off for the holes of nine, which were mostly too light."}, "notes": ["A carrier's mass is the harmonic mean over directions.", "The distance to the next band is the least at one k-point, among the states within 0.1 eV of the edge.", "The remaining notes are on the crystal's structure and ground state.", "The gap in r²SCAN is typically 20 to 30% too narrow, by our tests."], "structure": {"cell": {"a": 6.216, "c": 7.171}, "sites": [["K", "1a", 0, 0, 0], ["K", "2d", "1/3", "2/3", 0.3594], ["La", "1b", 0, 0, 0.5], ["Sb", "2d", "1/3", "2/3", 0.8343], ["O", "6i", 0.1773, 0.8227, 0.7005]], "relaxed_in": "r²SCAN", "starting_structure": "a guess, made by putting other elements into another crystal's structure, and relaxing or resizing it with learned potentials"}, "values": {"electron_mass_mₑ": 1.0, "electron_masses_by_direction_mₑ": {"in the ab plane": 0.82, "along c": 1.9}, "electron_density_of_states_mass_mₑ": 1.6, "effective_density_of_conduction_states_at_300_K_per_cm3": 5e+19, "conduction_bottom_at": "K", "distance_to_the_next_conduction_band_eV": 0.93, "hole_mass_mₑ": 2.2, "hole_masses_by_direction_mₑ": {"in the ab plane": 2.1, "along c": 2.4}, "hole_density_of_states_mass_mₑ": 2.3, "effective_density_of_valence_states_at_300_K_per_cm3": 8.8e+19, "valence_top_at": "Γ", "distance_to_the_next_valence_band_eV": 0.45}, "ground_state": {"method": "r²SCAN", "program": "dft", "energy_above_hull_meV_per_atom": 0, "magnetic_order": "none"}, "run_times": {"this_property": ["r²SCAN single point with band energies (12 atoms, 4×4×4 k-mesh, bands at 38 k-points): 9 s on 4 vCPUs (Intel Xeon).", "r²SCAN single point with band energies, 4 runs (12 atoms, 4×4×4 k-mesh): from 8 s (bands at 233 k-points) to 14 s (bands at 320 k-points) on 16 vCPUs (AMD EPYC), summing to 44 s.", "BoltzTraP2, band interpolation and Boltzmann transport (12 atoms, 4 bands, 478 irreducible k-points): 4 s on 4 vCPUs (AMD EPYC).", "Together these used 13 vCPU-minutes."]}}